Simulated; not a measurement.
{"title": "Ordered monolayers of R–COOH (R = butyl) on bare Pt(111)", "method": "Plane-wave PAW DFT in VASP 6.6.1, at 0 K with no vibrations. rev-vdW-DF2 relaxed the structures, and r²SCAN+rVV10, optB88-vdW and BEEF-vdW are single points on those. The three vdW-DFs use VASP's recommended PAW datasets at 500 eV, and r²SCAN+rVV10 harder ones at 600 eV. The single points have real-space projectors, a dipole correction and on a metal a finer mesh of k-points than the relaxations. Smearing is Gaussian, of 0.15 eV on a metal and otherwise 0.03, and energies are extrapolated to none. At each density, rigid molecules with extended chains were packed from random starts, the learned potential PET-MAD-S with D3 relaxed and varied the best of those, and DFT relaxed the lowest few. The free molecule is the lowest of up to four conformers, with its chain extended.", "known_errors": "This kind of calculation missed our marks against measured monolayers, each of which was compared at its measured density, or else at the one with the lowest energy per molecule. For 33 layers the change of work function was off by 0.5 to 0.6 eV (69 to 87%, by the functional), mostly too negative, which is about as poor as guessing one value. Only 8 of those were measured from a clean face, and there rev-vdW-DF2 was off by 0.4 eV (56%). The tilts of 22 were off by 23° (109%), mostly too large. The thicknesses of 13 were off by 18%, and the densities of 18 by 19%, both mostly too small. The energies are unchecked. A second, harder search of 55 random layers found a packing over 0.1 eV lower for 3 of them, by up to 0.3 eV (16%). It moved their changes of work function, which depend strongly on the packing, by about 0.14 eV (12%) on average, and by up to 1.6 eV. Finer k-points moved 16 layers' energies by at most 0.02 eV (0.3% on average). The layer is a perfect crystal with at most three molecules in its cell, on a flat face. So small a cell can space the heads unevenly, which overstates a layer's crowding. A real layer has disordered chains, domains and pinholes, and may rebuild the face, as thiolates do on Cu, Ag and Au by binding adatoms. The search started from the stated form of the head, with acidic protons free to move, so another form may be lower. No barrier to forming the layer, or to its falling apart, was calculated. The energies leave out the entropy that a gas loses on binding, and any solvent, so they don't by themselves say which density forms. ", "face": {"name": "bare Pt(111)", "made": "The slab was cut from the bulk crystal, with 4 atomic layers. The lowest 2 are held at the bulk's places. It keeps the lattice constants of r²SCAN+rVV10, and was relaxed again in each layer's own cell."}, "molecule": {"formula": "C₅H₁₀O₂", "smiles": "OC(=O)CCCC", "R": "butyl"}, "equation": "R–COOH → RCOO* + ½ H₂", "notation": "* marks what is on the face, and a negative energy is downhill from the clean face and the gas. A tilt is from the face's normal, and the thickness runs from the clean face's highest atom to each molecule's highest, both other than H, and is averaged over the cell's molecules. The change of work function is that of the vacuum level over the face, against that under the slab.", "layers": [{"molecules_per_nm²": 5.0, "area_per_molecule_Å²": 20.0, "molecules_in_the_cell": 1, "k_points": "10×10", "energy_of_the_equation_per_molecule_eV": {"rev-vdW-DF2": -0.52, "r²SCAN+rVV10": -0.66, "optB88-vdW": -0.71, "BEEF-vdW": -0.14}, "energy_per_area_in_rev-vdW-DF2_eV_per_nm²": -2.6, "change_of_work_function_eV": {"rev-vdW-DF2": -2.24, "r²SCAN+rVV10": -2.24, "optB88-vdW": -2.16, "BEEF-vdW": -2.03}, "work_function_of_the_clean_slab_eV": {"rev-vdW-DF2": 5.99, "r²SCAN+rVV10": 5.84, "optB88-vdW": 5.99, "BEEF-vdW": 5.92}, "tilt_of_each_tail_degrees": [33], "thickness_Å": 7.3, "gauche_bonds_within_the_cell's_tails": 0, "each_molecule's_bonds_to_the_face_Å": ["O–Pt 2.11, O–Pt 2.12"], "packings_relaxed_with_the_potential": 55, "DFT's_other_packings_above_it_eV_per_molecule": [0.01, 0.01]}, {"molecules_per_nm²": 4.28, "area_per_molecule_Å²": 23.4, "molecules_in_the_cell": 2, "k_points": "4×9", "energy_of_the_equation_per_molecule_eV": {"rev-vdW-DF2": -0.64, "r²SCAN+rVV10": -0.8, "optB88-vdW": -0.84, "BEEF-vdW": -0.21}, "energy_per_area_in_rev-vdW-DF2_eV_per_nm²": -2.7, "change_of_work_function_eV": {"rev-vdW-DF2": -1.93, "r²SCAN+rVV10": -1.92, "optB88-vdW": -1.88, "BEEF-vdW": -1.76}, "work_function_of_the_clean_slab_eV": {"rev-vdW-DF2": 5.99, "r²SCAN+rVV10": 5.84, "optB88-vdW": 5.99, "BEEF-vdW": 5.92}, "tilt_of_each_tail_degrees": [73, 37], "thickness_Å": 6.1, "gauche_bonds_within_the_cell's_tails": 0, "each_molecule's_bonds_to_the_face_Å": ["O–Pt 2.11, O–Pt 2.12", "O–Pt 2.11, O–Pt 2.11"], "packings_relaxed_with_the_potential": 80, "DFT's_other_packings_above_it_eV_per_molecule": [0.03, 0.07]}, {"molecules_per_nm²": 3.75, "area_per_molecule_Å²": 26.7, "molecules_in_the_cell": 1, "k_points": "8×9", "energy_of_the_equation_per_molecule_eV": {"rev-vdW-DF2": -0.57, "r²SCAN+rVV10": -0.73, "optB88-vdW": -0.76, "BEEF-vdW": -0.08}, "energy_per_area_in_rev-vdW-DF2_eV_per_nm²": -2.1, "change_of_work_function_eV": {"rev-vdW-DF2": -1.6, "r²SCAN+rVV10": -1.59, "optB88-vdW": -1.56, "BEEF-vdW": -1.44}, "work_function_of_the_clean_slab_eV": {"rev-vdW-DF2": 5.99, "r²SCAN+rVV10": 5.85, "optB88-vdW": 6.0, "BEEF-vdW": 5.92}, "tilt_of_each_tail_degrees": [73], "thickness_Å": 5.2, "gauche_bonds_within_the_cell's_tails": 0, "each_molecule's_bonds_to_the_face_Å": ["O–Pt 2.11, O–Pt 2.13"], "packings_relaxed_with_the_potential": 69, "DFT's_other_packings_above_it_eV_per_molecule": [0.09, 0.12]}], "between_the_densities": {"molecules_per_nm²_with_the_lowest_energy_per_molecule": {"rev-vdW-DF2": 4.28, "r²SCAN+rVV10": 4.28, "optB88-vdW": 4.28, "BEEF-vdW": 4.28}, "one_density_is_within_0.05_eV_of_the_lowest_in_every_method": true, "energy_of_each_added_molecule_eV": {"from 3.75 to 4.28 per nm²": {"rev-vdW-DF2": -1.2, "r²SCAN+rVV10": -1.2, "optB88-vdW": -1.4, "BEEF-vdW": -1.1}, "from 4.28 to 5.00 per nm²": {"rev-vdW-DF2": 0.2, "r²SCAN+rVV10": 0.2, "optB88-vdW": 0.0, "BEEF-vdW": 0.2}}, "note": "An added molecule's energy is a small difference between two layers, which magnifies their errors several times."}, "structure_of_one_layer": {"molecules_per_nm²": 4.28, "cell_Å": [[-9.715, -2.404, 0.0], [0.0, -4.807, 0.0], [0.0, 0.0, 36.0]], "atoms_Å": ["Pt -2.78 -3.21 1.00 held", "Pt -1.39 -4.01 3.27 held", "Pt 0.01 0.01 5.50", "Pt -8.31 -3.17 7.77", "Pt 0.00 -3.21 1.00 held", "Pt -8.33 -6.41 3.27 held", "Pt -6.90 -2.38 5.53", "Pt -5.52 -3.12 7.91", "Pt -1.39 -0.80 1.00 held", "Pt 0.00 -1.60 3.27 held", "Pt -8.29 -4.81 5.53", "Pt -6.90 -5.56 7.88", "Pt -6.94 -5.61 1.00 held", "Pt -5.55 -1.60 3.27 held", "Pt -4.15 -2.37 5.63", "Pt -2.66 -3.17 7.91", "Pt -8.33 -3.21 1.00 held", "Pt -6.94 -4.01 3.27 held", "Pt -5.53 -4.78 5.62", "Pt -4.07 -5.55 7.91", "Pt -5.55 -3.21 1.00 held", "Pt -4.16 -4.01 3.27 held", "Pt -2.78 -4.79 5.54", "Pt -1.29 -0.76 7.80", "Pt -4.16 -5.61 1.00 held", "Pt -2.78 -1.60 3.27 held", "Pt -1.40 -2.41 5.55", "Pt 0.06 -3.17 7.81", "O -5.84 -3.02 10.01", "C -6.60 -2.13 10.52", "O -7.03 -1.05 9.97", "C -7.17 -2.44 11.89", "C -8.44 -3.28 11.67", "C -9.10 -3.71 12.98", "C -10.27 -4.66 12.72", "H -7.41 -1.50 12.41", "H -6.44 -3.00 12.48", "H -9.16 -2.71 11.05", "H -8.18 -4.17 11.08", "H -8.36 -4.21 13.63", "H -9.45 -2.82 13.54", "H -10.80 -4.92 13.65", "H -11.00 -4.22 12.02", "H -9.92 -5.59 12.25", "O -3.94 -5.36 10.00", "C -3.36 -4.38 10.57", "O -2.76 -3.39 10.01", "C -3.32 -4.38 12.08", "C -4.38 -5.24 12.75", "C -4.24 -5.24 14.28", "C -5.38 -5.96 14.99", "H -3.39 -3.33 12.41", "H -2.31 -4.72 12.37", "H -5.38 -4.87 12.46", "H -4.32 -6.27 12.36", "H -3.27 -5.70 14.55", "H -4.18 -4.20 14.64", "H -5.24 -5.96 16.08", "H -6.35 -5.48 14.77", "H -5.45 -7.01 14.66"]}, "run_times": ["rev-vdW-DF2 relaxation of a molecule in VASP, with the learned potential PET-MAD-S choosing the steps, 2 runs (17 atoms): 191 to 204 s each on 32 vCPUs (AMD EPYC).", "single points of a molecule in VASP, in rev-vdW-DF2, optB88-vdW, BEEF-vdW (17 atoms): 233 s on 32 vCPUs (AMD EPYC).", "single points of a molecule in VASP, in r²SCAN+rVV10 (17 atoms): 247 s on 32 vCPUs (Intel Xeon).", "rev-vdW-DF2 relaxation of a molecule in VASP, with the learned potential PET-MAD-S choosing the steps (2 atoms): 160 s on 8 vCPUs (AMD EPYC).", "single points of a molecule in VASP, in rev-vdW-DF2, optB88-vdW, BEEF-vdW (2 atoms): 206 s on 8 vCPUs (AMD EPYC).", "single points of a molecule in VASP, in r²SCAN+rVV10 (2 atoms): 183 s on 8 vCPUs (AMD EPYC).", "search over packings with the learned potential PET-MAD-S and D3, 2 runs (28 to 32 atoms): 156 to 175 s each on 16 vCPUs (AMD EPYC).", "rev-vdW-DF2 relaxation in VASP, with the learned potential PET-MAD-S choosing the steps, 14 runs (12 to 32 atoms): 359 to 3,145 s each on 16 vCPUs (AMD EPYC, Intel Xeon).", "single points in VASP, in rev-vdW-DF2, optB88-vdW, BEEF-vdW, 8 runs (12 to 32 atoms): 1,459 to 5,466 s each on 16 vCPUs (AMD EPYC, Intel Xeon).", "single points in VASP, in r²SCAN+rVV10, 6 runs (12 to 60 atoms): 1,723 to 7,319 s each on 32 vCPUs (AMD EPYC, Intel Xeon).", "single points in VASP, in rev-vdW-DF2, with spin, 2 runs (28 to 32 atoms): 700 to 865 s each on 16 vCPUs (AMD EPYC).", "search over packings with the learned potential PET-MAD-S and D3 (60 atoms): 294 s on 32 vCPUs (AMD EPYC).", "rev-vdW-DF2 relaxation in VASP, with the learned potential PET-MAD-S choosing the steps, 3 runs (60 atoms): 1,547 to 2,268 s each on 32 vCPUs (AMD EPYC, Intel Xeon).", "single points in VASP, in rev-vdW-DF2, optB88-vdW, BEEF-vdW, 2 runs (60 atoms): 2,931 to 2,960 s each on 32 vCPUs (AMD EPYC).", "single points in VASP, in rev-vdW-DF2, with spin (60 atoms): 983 s on 32 vCPUs (Intel Xeon)."]}